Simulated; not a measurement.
{"property": "the binding of an adsorbed atom to a step, and its effect on the step's energy", "crystal": "hcp Ru", "terrace": "(0001)", "step": "the B step (close-packed, with a triangular microfacet)", "guest": "Br", "series": ["Adsorbed atoms at the B step (close-packed, with a triangular microfacet) on Ru(0001), by the guest", "Br adsorbed at steps, by the surface and its step"], "method": "Plane-wave PAW DFT in VASP 6.6.1, in r²SCAN+rVV10, PBEsol and RPBE, with the datasets Br and Ru (made for PBE), a cutoff of 400 eV and 0.3 eV of first-order Methfessel–Paxton smearing, from which the energies are extrapolated to none. In rVV10, b is 11.95. PBEsol relaxed the atoms, keeping their symmetry, until no force passed 0.018 eV/Å, with rough real-space projectors and 5 k-points in the whole zone. Each method's energy is a single point on that structure, stretched to the method's own bulk lattice, on 9 k-points in PBEsol and as dense a mesh in the others. The runs have no spin. There is no spin–orbit, zero-point or thermal term. No reconstruction was tried, though some real faces and edges have one. The slab is a (01-19) vicinal face of 138 atoms, about 5 layers thick with its lowest 69 atoms held, whose terraces are 10.5 Å wide on average, between A and B steps in turn. It has one guest in each 8.1 Å along the steps. All sites share that cell and k-mesh, and the single points have a dipole correction.", "definitions": "The guest was relaxed from 4 hollow, bridge and top sites in the terrace's middle, and from 7 at the step: the hollows beside its edge or its foot, which is the lower terrace's first bare row, and the edge's bridges and tops. Of those starts, 3 were stopped after at most 15 steps, while still moving and over 0.5 eV above the lowest at the same place. Starts that ended alike are listed once, and one that slid to a repeat of a terrace's site nearer to a step is left out, though it can lie lower. Up to three sites at each place, within 0.15 eV of its lowest, then had each method's single point. No vibrations were calculated, so some sites may be saddles. Sites under the surface, at kinks or in place of a host's atom weren't tried, and may lie lower. The binding is the lowest energy in the terrace's middle less the lowest at the step, so a positive one means that the guest gathers at steps. The ratio of occupancies is the Boltzmann factor of that alone, for dilute guests in equilibrium. The change in the step's energy is for moving one guest from the terraces to each 8.1 Å of step. Distances are PBEsol's, with the edge and the terrace's plane taken at the unrelaxed sites, and neighbours' coordinates are along the step, across it towards the lower terrace, and up from the terrace. A change in the work function is from the clean slab's, is converged only to about 0.04 eV, and is left out where a run's density hadn't settled enough for that.", "known_errors": "This method missed our check against 30 observations of whether a guest gathers at steps, which asked it to beat always guessing steps. The sign of r²SCAN+rVV10's binding was right in 27 of the 29 that it was run on, and PBEsol's and RPBE's in 28 of 30, exactly as many as by that guess. Every wrong sign was that of a binding within about 0.06 eV of zero, and r²SCAN+rVV10's for Fe in Pt compared unlike magnetic states. The test is weak: only two of the observed guests stay on terraces, several were seen as rows and not as single atoms, and it doesn't test the binding's size. Those counts are for our usual k-mesh. On a denser one, r²SCAN+rVV10's binding of S on Cu(100) goes from just under zero to 0.02 eV, which makes that sign wrong too. The cell's size is the largest numerical error that we found. In PBEsol tests of guests on Cu, Mo and Ru, terraces about 1.5 times as wide moved the binding by 0.01 to 0.12 eV, which is 5 to 40% of those over 0.1 eV. From five to seven layers, that of Cu in Mo ranged from 0.30 to 0.35 eV. From five to eight, that of In in Cu fell from 0.13 to 0.09 eV, though on a denser k-mesh only from 0.11 to 0.10. Denser meshes moved four guests' bindings by at most 0.02 eV (17%), but that of S on a thinner slab of Cu(100) from 0.03 to 0.06 eV. For 40 guests on Cu and Ag that we chose for their sensitivity to the mesh, one 1.4 times as dense each way as our usual one moved the bindings by a median of 0.03 eV and by at most 0.05 eV, and those over 0.1 eV by 4 to 30%. On Al, a mesh 1.7 times as dense each way as our usual one moved them by up to 0.05 eV, which took that of Ag from 0.25 to 0.20 eV (20%). Relaxing in each method moved those of In and O on Cu, which have no spin, by under 0.01 eV (5%). In r²SCAN+rVV10 it lowered that of Mo in Cu, whose moment differs between methods, by 0.03 eV (19%). Randomly moved starts found no lower site in four cases.", "binding_to_the_step_eV": {"r²SCAN+rVV10": 0.2, "PBEsol": 0.22, "RPBE": 0.23}, "agreement": "The methods agree on its sign, and their range is 12% of their mean.", "lowest_at_the_step": {"r²SCAN+rVV10": "site 3", "PBEsol": "site 3", "RPBE": "site 3"}, "check_of_the_k_mesh": "On the relaxations' mesh, which is about 1.5 times as coarse each way, PBEsol's binding changes by +10 meV (4%), and its energies relative to the terrace by up to 10 meV. The values' own mesh usually errs by much less.", "log10_of_the_ratio_of_the_best_step_site's_occupancy_to_the_best_terrace_site's": {"25 °C": {"r²SCAN+rVV10": 3.4, "PBEsol": 3.7, "RPBE": 3.8}, "200 °C": {"r²SCAN+rVV10": 2.2, "PBEsol": 2.3, "RPBE": 2.4}, "400 °C": {"r²SCAN+rVV10": 1.5, "PBEsol": 1.6, "RPBE": 1.7}}, "change_in_the_step's_energy_at_this_coverage_meV_per_ang": {"r²SCAN+rVV10": -25, "PBEsol": -27, "RPBE": -28}, "clean_A_and_B_steps_mean_energy_from_thicker_slabs_meV_per_ang": {"r²SCAN+rVV10": 229, "PBEsol": 230, "RPBE": 187}, "sites": [{"site": 1, "place": "on the terrace, in an fcc hollow", "nearest_atoms": "3 Ru of the terrace at 2.55 to 2.57 Å", "above_the_terrace's_plane_ang": 1.98, "energy_relative_to_the_lowest_on_the_terrace_eV": {"r²SCAN+rVV10": 0.0, "PBEsol": 0.0, "RPBE": 0.0}, "neighbours_from_the_guest_ang": ["Ru -1.36 0.75 -2.03", "Ru 1.36 0.75 -2.03", "Ru 0.00 -1.58 -2.03"]}, {"site": 2, "place": "on the terrace, in an hcp hollow", "nearest_atoms": "3 Ru of the terrace at 2.54 to 2.58 Å", "above_the_terrace's_plane_ang": 1.97, "energy_relative_to_the_lowest_on_the_terrace_eV": {"r²SCAN+rVV10": 0.07, "PBEsol": 0.08, "RPBE": 0.08}}, {"site": 3, "place": "at the step, in an fcc hollow", "nearest_atoms": "2 Ru of the edge at 2.55 Å and 1 Ru of the terrace at 2.57 Å", "beyond_the_edge_ang": -0.72, "above_the_edge_ang": 1.93, "energy_relative_to_the_lowest_on_the_terrace_eV": {"r²SCAN+rVV10": -0.2, "PBEsol": -0.22, "RPBE": -0.23}, "neighbours_from_the_guest_ang": ["Ru -1.36 0.66 -2.06", "Ru 1.36 0.66 -2.06", "Ru 0.00 -1.61 -2.00"]}, {"site": 4, "place": "at the step, in an hcp hollow", "nearest_atoms": "1 Ru of the edge at 2.54 Å and 2 Ru of the terrace at 2.59 Å", "beyond_the_edge_ang": -1.48, "above_the_edge_ang": 1.97, "energy_above_this_place's_lowest_in_the_relaxations_eV": {"PBEsol": 0.32}}, {"site": 5, "place": "at the step", "nearest_atoms": "1 Ru of the edge at 2.53 Å and 1 Ru of the terrace at 2.57 Å", "beyond_the_edge_ang": 2.42, "above_the_edge_ang": 0.35, "energy_above_this_place's_lowest_in_the_relaxations_eV": {"PBEsol": 0.58}}, {"site": 6, "place": "at the step", "nearest_atoms": "2 Ru of the edge at 2.66 Å, 1 Ru of the foot at 2.72 Å and 2 Ru of the terrace at 2.91 Å", "beyond_the_edge_ang": 2.13, "above_the_edge_ang": 0.21, "energy_above_this_place's_lowest_in_the_relaxations_eV": {"PBEsol": 0.62}}], "clean_slab_in_PBEsol": {"work_function_eV": 4.86, "atom_of_the_terrace": {"neighbours_within_3.1_ang": 9, "filled_d_states'_centre_relative_to_the_Fermi_level_eV": -2.71}, "atom_of_the_foot": {"neighbours_within_3.1_ang": 11, "filled_d_states'_centre_relative_to_the_Fermi_level_eV": -3.09}, "atom_of_the_edge": {"neighbours_within_3.1_ang": 7, "filled_d_states'_centre_relative_to_the_Fermi_level_eV": -2.6}}, "bulk_lattices_ang": {"r²SCAN+rVV10": {"a": 2.701, "c": 4.253}, "PBEsol": {"a": 2.687, "c": 4.235}, "RPBE": {"a": 2.728, "c": 4.299}}, "run_times": ["r²SCAN+rVV10 fit of a bulk lattice, in VASP (2 atoms): 517 s on 16 vCPUs (AMD EPYC).", "PBEsol fit of a bulk lattice, in VASP (2 atoms): 189 s on 16 vCPUs (AMD EPYC).", "RPBE fit of a bulk lattice, in VASP (2 atoms): 158 s on 16 vCPUs (AMD EPYC).", "PBEsol relaxation of a slab, in VASP, 14 runs (46 to 139 atoms): 730 to 7,101 s each on 32 vCPUs (AMD EPYC, Intel Xeon).", "PBEsol relaxation of a slab, in VASP, which ended unfinished, 8 runs (139 atoms): 2,752 to 7,271 s each on 32 vCPUs (AMD EPYC).", "PBEsol single point of a slab, in VASP, 7 runs (138 to 139 atoms): 1,561 to 4,052 s each on 32 vCPUs (AMD EPYC, Intel Xeon).", "r²SCAN+rVV10 single point of a slab, in VASP, 5 runs (139 atoms): 2,663 to 22,566 s each on 32 vCPUs (AMD EPYC, Intel Xeon).", "RPBE single point of a slab, in VASP, 5 runs (139 atoms): 1,906 to 3,231 s each on 32 vCPUs (Intel Xeon)."]}